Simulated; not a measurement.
{"series": "Wet etching of Si(GeH₃)(OH)₂–GeH₃ by HF₂⁻", "what_changes": "the number of explicit waters", "about": "These values are gathered from the members' own records, and the series may have further members that aren't given here. A pair of members is compared in the methods that have both. The methods disagree on it if two put it in opposite orders, each by more than any stated margin, and it's otherwise too close to tell if one is within that margin. Signs are counted likewise. A percentage is null where the mean size is within the margin. Agreement between methods doesn't show that they're right.", "quantities": [{"quantity": "the free-energy barrier at 25 °C, in kJ/mol, as the largest rise from the separate reactants, their complex or an intermediate", "methods_and_checks": ["Each cluster is a free molecule, whose name gives the bond that breaks after a dash, or as atoms 1 and 2 of its SMILES, and one step's rate isn't a film's etch rate. The functionals' values are def2-TZVPD single points by PySCF 2.15.1, in SMD water unless another continuum is named, on B3LYP-D4's structures, which a learned potential proposed, and with B3LYP-D4's vibrations. Any CCSD(T) is Psi4 1.11's DLPNO, with MP2's correction to the basis limit and ωB97M-V's solvation. The separate reactants are the cluster alone, and the etchant with its waters, each at 1 mol/L but for water, which is pure. Every method's barrier is along the path whose top is the lowest found by ωB97M-V, though it may start from a minimum beside that path, and every method's highest free energy is on that same path, which needn't be the lowest by the other methods. These calculations missed their check against measurements. ωB97M-V's barriers are 13 kJ/mol (17%) off on average for molecules in water, and order 49 of 53 clearly different pairs rightly, but its differences are about as far off as the measured ones are large. Against films' etch rates it's 27 kJ/mol (30%) off for Si, Ge and their compounds, and 44 (54%) too low for metals' oxides. It orders only 24 of 35 clear pairs of films rightly, and wrongly makes nitride faster than silica in dilute HF, and Ge slower than Si in H₂O₂.", {"for": ["no further water molecules", "1 further water molecule"], "about": "The continuum alone hydrates a small ion too weakly, so with few waters the separate reactants lie too high, by tens of kJ/mol where there are none, and the levels above them are too low. The barrier can still be much higher, with so little water to carry a proton or hydrate the group that leaves."}], "members": [{"member": "no further water molecules", "note": "Associative.", "ωB97M-V": 35.3, "PBE0-D3(BJ)": 45.1, "r²SCAN-D4": 43.1, "LC-ωPBE-D3(BJ)": 43.6, "CCSD(T)": 39.6, "ωB97M-V in C-PCM": 36.8}, {"member": "1 further water molecule", "note": "Associative.", "ωB97M-V": 45.2, "PBE0-D3(BJ)": 51.6, "r²SCAN-D4": 44.2, "LC-ωPBE-D3(BJ)": 64.2, "ωB97M-V in C-PCM": 43.6}, {"member": "2 further water molecules", "note": "Associative.", "ωB97M-V": 56.1, "PBE0-D3(BJ)": 60.6, "r²SCAN-D4": 51.4, "LC-ωPBE-D3(BJ)": 69.7, "ωB97M-V in C-PCM": 53.6}, {"member": "3 further water molecules", "note": "Associative.", "ωB97M-V": 60.7, "PBE0-D3(BJ)": 62.8, "r²SCAN-D4": 54.0, "LC-ωPBE-D3(BJ)": 71.0, "CCSD(T)": 72.2, "ωB97M-V in C-PCM": 54.7}, {"member": "4 further water molecules", "note": "Associative.", "ωB97M-V": 51.2, "PBE0-D3(BJ)": 53.0, "r²SCAN-D4": 40.9, "LC-ωPBE-D3(BJ)": 63.0, "ωB97M-V in C-PCM": 41.8}, {"member": "6 further water molecules", "note": "Associative.", "ωB97M-V": 49.1, "PBE0-D3(BJ)": 49.7, "r²SCAN-D4": 47.7, "LC-ωPBE-D3(BJ)": 57.1, "ωB97M-V in C-PCM": 45.2}], "agreement": {"margin": 4.0, "all methods": {"on_each_member's_sign": {"agree": 6, "disagree": 0}, "on_each_pair's_order": {"agree": 8, "disagree": 1, "too_close_to_tell": 6}}, "PBE0-D3(BJ) against ωB97M-V": {"on_each_member's_sign": {"agree": 6, "disagree": 0}, "on_each_pair's_order": {"agree": 11, "disagree": 0, "too_close_to_tell": 4}, "mean_difference": 4.2, "mean_absolute_difference_as_percent_of_the_mean_size": 8.5, "mean_absolute_difference_in_changes_between_members_as_percent_of_their_mean_size": 38.4}, "r²SCAN-D4 against ωB97M-V": {"on_each_member's_sign": {"agree": 6, "disagree": 0}, "on_each_pair's_order": {"agree": 8, "disagree": 0, "too_close_to_tell": 7}, "mean_difference": -2.72, "mean_absolute_difference_as_percent_of_the_mean_size": 10.7, "mean_absolute_difference_in_changes_between_members_as_percent_of_their_mean_size": 68.5}, "LC-ωPBE-D3(BJ) against ωB97M-V": {"on_each_member's_sign": {"agree": 6, "disagree": 0}, "on_each_pair's_order": {"agree": 11, "disagree": 0, "too_close_to_tell": 4}, "mean_difference": 11.8, "mean_absolute_difference_as_percent_of_the_mean_size": 23.9, "mean_absolute_difference_in_changes_between_members_as_percent_of_their_mean_size": 44.7}, "ωB97M-V in C-PCM against ωB97M-V": {"on_each_member's_sign": {"agree": 6, "disagree": 0}, "on_each_pair's_order": {"agree": 11, "disagree": 0, "too_close_to_tell": 4}, "mean_difference": -3.65, "mean_absolute_difference_as_percent_of_the_mean_size": 8.4, "mean_absolute_difference_in_changes_between_members_as_percent_of_their_mean_size": 42.7}, "CCSD(T) against ωB97M-V": {"on_each_member's_sign": {"agree": 2, "disagree": 0}, "on_each_pair's_order": {"agree": 1, "disagree": 0}, "mean_difference": 7.9, "mean_absolute_difference_as_percent_of_the_mean_size": 16.5, "mean_absolute_difference_in_changes_between_members_as_percent_of_their_mean_size": 28.3}}}, {"quantity": "the path's highest free energy above the separate reactants at 25 °C, in kJ/mol", "methods_and_checks": ["Each cluster is a free molecule, whose name gives the bond that breaks after a dash, or as atoms 1 and 2 of its SMILES, and one step's rate isn't a film's etch rate. The functionals' values are def2-TZVPD single points by PySCF 2.15.1, in SMD water unless another continuum is named, on B3LYP-D4's structures, which a learned potential proposed, and with B3LYP-D4's vibrations. Any CCSD(T) is Psi4 1.11's DLPNO, with MP2's correction to the basis limit and ωB97M-V's solvation. The separate reactants are the cluster alone, and the etchant with its waters, each at 1 mol/L but for water, which is pure. Every method's barrier is along the path whose top is the lowest found by ωB97M-V, though it may start from a minimum beside that path, and every method's highest free energy is on that same path, which needn't be the lowest by the other methods. These calculations missed their check against measurements. ωB97M-V's barriers are 13 kJ/mol (17%) off on average for molecules in water, and order 49 of 53 clearly different pairs rightly, but its differences are about as far off as the measured ones are large. Against films' etch rates it's 27 kJ/mol (30%) off for Si, Ge and their compounds, and 44 (54%) too low for metals' oxides. It orders only 24 of 35 clear pairs of films rightly, and wrongly makes nitride faster than silica in dilute HF, and Ge slower than Si in H₂O₂.", {"for": ["no further water molecules", "1 further water molecule"], "about": "The continuum alone hydrates a small ion too weakly, so with few waters the separate reactants lie too high, by tens of kJ/mol where there are none, and the levels above them are too low. The barrier can still be much higher, with so little water to carry a proton or hydrate the group that leaves."}], "members": [{"member": "no further water molecules", "ωB97M-V": 32.0, "PBE0-D3(BJ)": 41.2, "r²SCAN-D4": 31.7, "LC-ωPBE-D3(BJ)": 43.6, "CCSD(T)": 36.2, "ωB97M-V in C-PCM": 32.4}, {"member": "1 further water molecule", "ωB97M-V": 45.2, "PBE0-D3(BJ)": 51.6, "r²SCAN-D4": 43.6, "LC-ωPBE-D3(BJ)": 64.2, "ωB97M-V in C-PCM": 43.6}, {"member": "2 further water molecules", "ωB97M-V": 56.1, "PBE0-D3(BJ)": 60.6, "r²SCAN-D4": 51.4, "LC-ωPBE-D3(BJ)": 69.7, "ωB97M-V in C-PCM": 53.6}, {"member": "3 further water molecules", "ωB97M-V": 60.7, "PBE0-D3(BJ)": 62.8, "r²SCAN-D4": 54.0, "LC-ωPBE-D3(BJ)": 71.0, "CCSD(T)": 72.2, "ωB97M-V in C-PCM": 54.7}, {"member": "4 further water molecules", "ωB97M-V": 51.2, "PBE0-D3(BJ)": 53.0, "r²SCAN-D4": 40.9, "LC-ωPBE-D3(BJ)": 63.0, "ωB97M-V in C-PCM": 41.8}, {"member": "6 further water molecules", "ωB97M-V": 49.1, "PBE0-D3(BJ)": 49.7, "r²SCAN-D4": 47.7, "LC-ωPBE-D3(BJ)": 57.1, "ωB97M-V in C-PCM": 45.2}], "agreement": {"margin": 4.0, "all methods": {"on_each_member's_sign": {"agree": 6, "disagree": 0}, "on_each_pair's_order": {"agree": 10, "disagree": 2, "too_close_to_tell": 3}}, "PBE0-D3(BJ) against ωB97M-V": {"on_each_member's_sign": {"agree": 6, "disagree": 0}, "on_each_pair's_order": {"agree": 11, "disagree": 0, "too_close_to_tell": 4}, "mean_difference": 4.1, "mean_absolute_difference_as_percent_of_the_mean_size": 8.4, "mean_absolute_difference_in_changes_between_members_as_percent_of_their_mean_size": 33.2}, "r²SCAN-D4 against ωB97M-V": {"on_each_member's_sign": {"agree": 6, "disagree": 0}, "on_each_pair's_order": {"agree": 10, "disagree": 0, "too_close_to_tell": 5}, "mean_difference": -4.17, "mean_absolute_difference_as_percent_of_the_mean_size": 8.5, "mean_absolute_difference_in_changes_between_members_as_percent_of_their_mean_size": 38.7}, "LC-ωPBE-D3(BJ) against ωB97M-V": {"on_each_member's_sign": {"agree": 6, "disagree": 0}, "on_each_pair's_order": {"agree": 11, "disagree": 0, "too_close_to_tell": 4}, "mean_difference": 12.4, "mean_absolute_difference_as_percent_of_the_mean_size": 25.2, "mean_absolute_difference_in_changes_between_members_as_percent_of_their_mean_size": 36.5}, "ωB97M-V in C-PCM against ωB97M-V": {"on_each_member's_sign": {"agree": 6, "disagree": 0}, "on_each_pair's_order": {"agree": 11, "disagree": 0, "too_close_to_tell": 4}, "mean_difference": -3.83, "mean_absolute_difference_as_percent_of_the_mean_size": 8.1, "mean_absolute_difference_in_changes_between_members_as_percent_of_their_mean_size": 35.7}, "CCSD(T) against ωB97M-V": {"on_each_member's_sign": {"agree": 2, "disagree": 0}, "on_each_pair's_order": {"agree": 1, "disagree": 0}, "mean_difference": 7.85, "mean_absolute_difference_as_percent_of_the_mean_size": 16.9, "mean_absolute_difference_in_changes_between_members_as_percent_of_their_mean_size": 25.4}}}]}